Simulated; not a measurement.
{"formula": "LiCmO2", "space_group": "P2_1/c", "property": "magnetic ground state among collinear orders", "method": {"name": "r²SCAN", "program": "dft", "known_error": "On compounds of Ce, Yb and the actinides in our tests, it told rightly whether a magnet has a net moment or is an antiferromagnet in 29 of 41, and gave moments to 30 of 43 that have no magnetic order."}, "notes": ["The moments are spins alone, and a site's is that within a sphere whose radius is about 0.4 of its atom's shortest bond.", "The values with spin–orbit coupling rest on a further run, with no atom moved and the spins started along c. All the others leave it out.", "Nearly all the compounds of Cm from which the hull is built are copies of like elements' compounds, so a missing competing phase is likelier than usual.", "The fillings of the 5f orbitals in these states weren't compared, so some of the difference between them may not be a coupling of the spins.", "The gap in r²SCAN is typically 20 to 30% too narrow, by our tests.", "With spin–orbit coupling a gap in r²SCAN is usually too narrow, so it needn't be nearer the real one than the gap without."], "caution": "Some of these results are doubtful; see the notes after them.", "values": {"magnetic_order": "antiferromagnetic", "kind_of_order_is_decided_in_this_method": true, "net_moment_μB_per_formula_unit": 0.0, "site_moments_μB": {"Cm": [6.37, -6.37]}, "with_spin_orbit": {"sizes_of_spin_moments_μB": {"Cm": 6.19}}, "without_it_on_the_same_k_points": {"sizes_of_spin_moments_μB": {"Cm": 6.37}}, "list_of_orders": [{"order": "the ground state's order (spins opposed in all of the Cm–Cm pairs at 3.58 Å, all at 3.66 Å, 1/3 at 3.77 Å, none at 4.71 Å and all at 4.83 Å)", "energy_meV_per_magnetic_atom": -25}, {"order": "spins opposed in all of the Cm–Cm pairs at 3.58 Å, none at 3.66 Å, all at 3.77 Å, none at 4.71 Å and all at 4.83 Å", "energy_meV_per_magnetic_atom": -21}, {"order": "spins opposed in all of the Cm–Cm pairs at 3.58 Å, all at 3.66 Å, none at 3.77 Å, all at 4.71 Å and all at 4.83 Å", "energy_meV_per_magnetic_atom": -21}, {"order": "spins opposed in none of the Cm–Cm pairs at 3.58 Å, all at 3.66 Å, all at 3.77 Å, all at 4.71 Å and none at 4.83 Å", "energy_meV_per_magnetic_atom": -18.8}, {"order": "parallel spins", "energy_meV_per_magnetic_atom": 0}]}, "structure": {"cell": {"a": 5.73, "b": 6.04, "c": 5.718, "beta": 102.6}, "sites": [["Li", "4e", 0.1638, 0.1399, 0.1802], ["Cm", "4e", 0.2991, 0.5722, 0.1969], ["O", "4e", 0.0725, 0.6332, 0.7958], ["O", "4e", 0.4115, 0.2388, 0.9827]], "relaxed_in": "r²SCAN", "starting_structure": "a guess, made by putting other elements into another crystal's structure, with its cell estimated from like compounds, by learned potentials and a fit to DFT's volumes"}, "ground_state": {"method": "r²SCAN", "program": "dft", "energy_above_hull_meV_per_atom": 0}, "notes_on_the_results": {"notes": ["By their coarse meshes of k-points, the list's energies can be several meV off.", "Spins are opposed in all of the Cm–Cm pairs at 3.58 Å and in all at 3.66 Å. The spins form alternating (001) layers, 2.8 Å apart. The pairs that O bridges at over 140° are Cm–O–Cm at 4.71 Å (155°), all parallel; and Cm–O–Cm at 4.83 Å (151°), all opposed.", "This is the lowest state found from 13 collinear starts. The list's distances and energies, per Cm, are from rougher runs with fewer k-points, on the structure relaxed from parallel spins. With the full k-points, and relaxed only where that promised a gain, this state lies 25 meV per Cm below parallel spins. Relaxing this order promised next to no gain, so its structure is the one to which the parallel start relaxed. The list leaves out further states, from −18.6 up."]}}